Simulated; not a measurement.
{"material": "P4/mmm CoPt(001) on P-1 HfZrO₄(001) [baddeleyite (001)]", "family": "metals on semiconductors and insulators", "design": {"substrate": "HfZrO4", "film": "CoPt", "fit": 1}, "method": "One abrupt interface between two stoichiometric slabs in vacuum, at 0 K, with the film strained to the substrate. Indices are on the axes of each space group's standard setting. Each crystal was relaxed beforehand in r²SCAN+rVV10 in VASP. The learned potential PET-MAD ranked its faces and endings, and with D3 chose the arrangement, and but for magnetic metals and some other magnets set the film's thinning and inner displacements and each slab's far face, which DFT holds as they are. r²SCAN+rVV10 in our DFT code (PAW, 480 eV, dipole correction) relaxed up to 6 Å on each side of the interface, and the same atoms of each slab alone, for up to three pairs of endings. The values are those of the pair with the highest work of separation less the cost of its two cuts, which is the potential's less what the bare slabs gain in DFT. Band edges are those of the unstrained bulk crystals in HSE06, plus any spin–orbit shift from r²SCAN in VASP, lined up by the atoms' potentials in each slab's middle, and followed to the interface along any field there.", "check_against_measurements": {"summary": "The barriers were compared with published measurements on 249 pairs, whatever face was measured and with a pair's two barriers related by its measured gap, and were 0.45 eV off for electrons and 0.53 for holes (root mean square), with the largest misses on wide gaps. Their differences between two substrates under one metal beat predicting none, though for electrons only narrowly without the gaps of over 5 eV, but those between two metals on one substrate didn't: they were 0.44 eV off against 0.38, though 70% of those measured at 0.2 eV or more had the right sign. The works were compared with those of 62 pairs, mostly from liquid drops on ceramics or glass and then raised by 28% (the median by which the solid metals' calculated surface energies exceed their liquids' measured surface tensions), and were 0.76 J/m² too high on average, most of all on nitrides, SiC and diamond, and their differences were worse than predicting none (1.04 against 0.54 J/m²). The dipole is unchecked. Where two metals' barriers were calculated to differ by 0.65 eV or more, the measured difference was typically a third of that, so a ranking of metals is the calculation's, and may not hold in real contacts. The 25 electron barriers that were calculated at 0.6 eV or less, with 1.5 eV or more for holes, were 0.5 eV too low on average. About a fifth of the library was added after this comparison: most of its magnets, ordered alloys and semimetals, every crystal of over 24 atoms, and those with Pr, Nd or a noble gas. Eleven electron barriers with those metals, seven of them Cr's, were then 0.77 eV off, or 0.43 without Cr on BN, which was 2.2 eV too low. Three more were stopped unfinished.", "properties": {"electron barrier": {"bar": "missed, with an error in a change of substrate of 0.63 eV, against a bar of 0.40 and 1.31 for predicting no change", "least_change_taken_as_resolved": "0.65 eV"}, "hole barrier": {"bar": "missed, with an error in a change of substrate of 0.80 eV, against a bar of 0.40 and 1.71 for predicting no change", "least_change_taken_as_resolved": "0.8 eV"}}, "failed": {"a barrier's change between two metals on one substrate": "an error of 0.44 eV, against a bar of 0.40 and 0.38 for predicting no change", "work of separation": "an error in a change of 1.04 J/m², against a bar of 0.45 and 0.54 for predicting no change"}}, "known_limit": "Against measurements of liquid metals on crystals with a gap, this method's works of separation did worse than predicting no change. They are those of ideal, clean faces, and can be many times the measured ones, above all on diamond, SiC and nitrides.", "warnings": ["HfZrO₄ is a small ordered cell, which stands for a crystal whose mixed atoms are usually disordered. Its gap and band edges may differ from a random one's by a few tenths of an eV.", "Nothing tests how far the two crystals would react in time, or whether this interface could be grown. Other faces, endings or oxygen contents can give very different values."], "caution": "Some of these results are doubtful; see the notes after them.", "substrate": {"formula": "HfZrO4", "space_group": "P-1", "lattice_lengths_A": [5.118, 5.194, 5.295], "face": "(001)", "cells_in_the_ending": 1, "outer_planes_before_relaxing": "O, ZrO at 0.8 Å, HfO at 1.6 Å, O₂ at 2.5 Å (the cut goes through a plane of O₂, and leaves it partly filled, with O)", "on_the_relaxed_bare_face": "each element's outermost atom lies at a depth of 0.0 Å for O, 0.9 Å for Zr and 1.2 Å for Hf", "hse06_gap_eV": 5.37, "r2scan_rvv10_gap_without_spin_orbit_coupling_eV": 4.29, "spin_orbit_coupling_included": true, "bare_ionisation_energy_eV": 8.29, "bare_electron_affinity_eV": 2.93}, "film": {"formula": "CoPt", "space_group": "P4/mmm", "lattice_lengths_A": [2.672, 2.672, 3.711], "face": "(001)", "cells_in_the_ending": 1, "outer_planes_before_relaxing": "Co, Pt at 1.9 Å", "on_the_relaxed_bare_face": "each element's outermost atom lies at a depth of 0.0 Å for Co and 1.9 Å for Pt", "note": "The lattice lengths are the unstrained crystal's, and the bare levels the strained film's.", "bare_work_function_eV": 4.7}, "fit": "4 cells of CoPt(001) on 1 of HfZrO₄(001), with [010] along [100], in 26.6 Å² and 80 atoms; the film is strained by −2.8% and −4.2% in the plane and +3.9% along its normal", "values": {"electron_barrier_eV": 1.32, "hole_barrier_eV": 4.05, "work_of_separation_J_per_m2": 1.89, "shortest_distance_across_A": 2.01, "interface_dipole_eV": 0.46}, "standard_errors": {"work_of_separation_J_per_m2": 0.02, "electron_barrier_eV": 0.06, "hole_barrier_eV": 0.06, "interface_dipole_eV": 0.09}, "definitions": {"electron_barrier_eV": "The substrate's conduction edge less the Fermi level.", "hole_barrier_eV": "The Fermi level less the substrate's valence edge.", "work_of_separation_J_per_m2": "The energy to part the interface into two relaxed slabs, with the film still strained.", "shortest_distance_across_A": "The shortest distance between an atom of the substrate and one of the film.", "interface_dipole_eV": "How far joining raises the film's levels against the substrate's, from where a common vacuum level puts them.", "standard_errors": "Rough allowances for tied endings, a field in a slab, charge in r²SCAN's bands or a semimetal's gap on the k-mesh. They aren't statistical, and leave out the method's own error."}, "search": ["the learned potential PET-MAD, with D3's dispersion, relaxed 32 placings of 4 pairs of endings, and has a work of separation of 2.51 J/m² for this one", "HfZrO₄ ends, before relaxing and in one cell of its face, in O, ZrO at 0.8 Å, HfO at 1.6 Å, O₂ at 2.5 Å (the cut goes through a plane of O₂, and leaves it partly filled, with O)", "CoPt ends, before relaxing and in one cell of its face, in Co, Pt at 1.9 Å", "HfZrO₄'s indices are on its ordered cell's axes, and its (001) is the (001) face of its parent baddeleyite", "the potential has no spin, and was given Ni in place of Co", "in the search, ferromagnetic CoPt kept its bulk's structure throughout"], "other_endings": ["in the same DFT with HfZrO₄ ending in O, HfO at 0.8 Å, ZrO at 1.5 Å, O₂ at 2.5 Å (the cut goes through a plane of O₂, and leaves it partly filled, with O), which ranks 0.00 J/m² behind: electron barrier 1.44 eV, hole barrier 3.93 eV, dipole +0.27 eV and work of separation 1.93 J/m², with a bare ionisation energy of 8.36 eV for HfZrO₄ and Co–O nearest across (its joined cell's furthest atom, of O, moved 0.46 Å)", "in the same DFT with CoPt ending in Pt, Co at 1.9 Å, which ranks 0.61 J/m² behind: electron barrier 1.92 eV, hole barrier 3.45 eV, dipole +0.36 eV and work of separation 1.24 J/m², with a bare work function of 5.21 eV for CoPt and Pt–O nearest across (its joined cell's furthest atom, of O, moved 0.59 Å)", "another pair of endings ties with the first, in this ranking or in the potential's alone, so its values could have come first"], "bonding": "shortest distance across 2.01 Å (Co–O, the film's atom first); contacts within 1.17 times their covalent radii and 0.7 Å of both atoms' shortest: Co–O 15.0 per nm² at 2.01–2.13 Å, Co–Zr 7.5 per nm² at 2.65–2.78 Å", "structure": {"cell_A": [[5.118, 0.0, 0.0], [0.012, 5.194, 0.0], [0.0, 0.0, 50.4]], "symbols": "O O Zr Hf O O O O Hf Zr O O O O Zr Hf O O O O Hf Zr O O O O Zr Hf O O O O Hf Zr O O O O Zr Hf O O O O Hf Zr O O Pt Co Pt Co Pt Co Pt Co Pt Co Pt Co Pt Co Pt Co Pt Co Pt Co Pt Co Pt Co Pt Co Pt Co Pt Co Pt Co", "substrate_atoms": 48, "positions_from_the_learned_potential_A": [[2.81, 3.72, 7.56], [5.11, 1.07, 7.9], [1.57, 5.01, 8.45], [3.94, 2.48, 8.73], [0.36, 3.68, 9.22], [2.36, 1.36, 9.62], [2.75, 4.0, 10.13], [4.69, 1.72, 10.66], [1.27, 2.86, 11.04], [3.51, 0.26, 11.42], [0.07, 4.31, 11.78], [1.92, 1.36, 12.38], [2.39, 3.86, 12.69], [4.22, 0.89, 13.37], [0.84, 5.0, 13.65], [3.05, 2.41, 14.08], [4.78, 3.48, 14.35], [1.48, 1.3, 15.06], [1.98, 3.94, 15.27], [3.81, 1.76, 15.98], [0.41, 2.83, 16.26], [2.62, 0.24, 16.68], [4.36, 4.34, 16.96], [1.04, 1.37, 17.67], [1.56, 3.86, 17.89], [3.35, 0.88, 18.6], [5.09, 4.99, 18.87], [2.19, 2.4, 19.3], [3.91, 3.47, 19.58], [0.62, 1.28, 20.28], [1.12, 3.93, 20.5], [2.94, 1.75, 21.2], [4.67, 2.82, 21.48], [1.76, 0.23, 21.91], [3.5, 4.33, 22.18], [0.21, 1.36, 22.9], [0.69, 3.87, 23.19], [2.56, 0.96, 23.77], [4.21, 4.98, 24.12], [1.32, 2.37, 24.52], [2.95, 3.61, 24.99], [4.95, 1.23, 25.46], [0.24, 3.83, 25.88], [2.26, 1.53, 26.32], [3.79, 2.73, 26.79], [1.07, 0.12, 27.08], [2.62, 4.08, 27.84], [4.91, 1.49, 27.99], [1.21, 1.49, 42.84], [5.05, 2.79, 40.92], [1.21, 1.49, 38.99], [5.05, 2.79, 37.06], [1.21, 1.49, 35.13], [5.05, 2.79, 33.21], [1.21, 1.49, 31.28], [5.05, 2.79, 29.35], [3.77, 1.49, 42.84], [2.49, 2.79, 40.92], [3.77, 1.49, 38.99], [2.49, 2.79, 37.06], [3.77, 1.49, 35.13], [2.49, 2.79, 33.21], [3.77, 1.49, 31.28], [2.49, 2.79, 29.35], [1.22, 4.08, 42.84], [5.05, 0.19, 40.92], [1.22, 4.08, 38.99], [5.05, 0.19, 37.06], [1.22, 4.08, 35.13], [5.05, 0.19, 33.21], [1.22, 4.08, 31.28], [5.05, 0.19, 29.35], [3.78, 4.08, 42.84], [2.49, 0.19, 40.92], [3.78, 4.08, 38.99], [2.49, 0.19, 37.06], [3.78, 4.08, 35.13], [2.49, 0.19, 33.21], [3.78, 4.08, 31.28], [2.49, 0.19, 29.35]], "relaxed_positions_A": [[2.81, 3.72, 7.56], [5.11, 1.07, 7.9], [1.57, 5.01, 8.45], [3.94, 2.48, 8.73], [0.36, 3.68, 9.22], [2.36, 1.36, 9.62], [2.75, 4.0, 10.13], [4.69, 1.72, 10.66], [1.27, 2.86, 11.04], [3.51, 0.26, 11.42], [0.07, 4.31, 11.78], [1.92, 1.36, 12.38], [2.39, 3.86, 12.69], [4.22, 0.89, 13.37], [0.84, 5.0, 13.65], [3.05, 2.41, 14.08], [4.78, 3.48, 14.35], [1.48, 1.3, 15.06], [1.98, 3.94, 15.27], [3.81, 1.76, 15.98], [0.41, 2.83, 16.26], [2.62, 0.24, 16.68], [4.36, 4.34, 16.96], [1.04, 1.37, 17.67], [1.56, 3.86, 17.89], [3.35, 0.88, 18.6], [5.09, 4.99, 18.87], [2.19, 2.4, 19.3], [3.91, 3.47, 19.58], [0.62, 1.28, 20.28], [1.12, 3.93, 20.5], [2.94, 1.75, 21.2], [4.67, 2.82, 21.48], [1.76, 0.23, 21.91], [3.5, 4.33, 22.18], [0.2, 1.36, 22.87], [0.69, 3.87, 23.16], [2.55, 0.94, 23.76], [4.21, 4.97, 24.12], [1.33, 2.37, 24.52], [2.97, 3.57, 24.94], [4.94, 1.22, 25.43], [0.24, 3.82, 25.86], [2.24, 1.56, 26.32], [3.8, 2.72, 26.79], [1.05, 0.13, 27.05], [2.65, 4.14, 27.72], [4.85, 1.42, 27.98], [1.22, 1.49, 42.9], [5.06, 2.79, 40.98], [1.22, 1.49, 39.05], [5.06, 2.79, 37.12], [1.22, 1.49, 35.19], [5.06, 2.77, 33.27], [1.22, 1.49, 31.32], [5.05, 2.86, 29.42], [3.78, 1.49, 42.9], [2.5, 2.79, 40.98], [3.78, 1.49, 39.05], [2.5, 2.79, 37.12], [3.78, 1.49, 35.19], [2.51, 2.79, 33.28], [3.76, 1.5, 31.28], [2.48, 2.84, 29.4], [1.23, 4.09, 42.9], [5.06, 0.19, 40.98], [1.23, 4.09, 39.05], [5.06, 0.19, 37.12], [1.23, 4.09, 35.19], [5.05, 0.21, 33.27], [1.24, 4.08, 31.38], [5.11, 0.12, 29.49], [3.79, 4.09, 42.9], [2.5, 0.19, 40.98], [3.79, 4.09, 39.05], [2.5, 0.19, 37.12], [3.79, 4.09, 35.19], [2.5, 0.19, 33.27], [3.8, 4.09, 31.36], [2.49, 0.19, 29.43]], "largest_force_eV_per_A": 0.076}, "notes_on_the_results": {"warnings": ["HfZrO₄'s bare levels, and so the dipole, are those of its partly filled plane, and may be far from a real surface's. So may the line-up, where the crystals hardly bond."]}, "run_times": ["structure search with the learned potential PET-MAD and D3 (80 atoms): 208 s on 16 vCPUs (AMD EPYC).", "r²SCAN+rVV10 potentials and edges of a bulk crystal in our DFT code (12 atoms): 6 s on 16 vCPUs (AMD EPYC).", "HSE06 band edges of a bulk crystal in our DFT code (12 atoms): 9 s on 16 vCPUs (AMD EPYC).", "r²SCAN+rVV10 relaxation of a slab in our DFT code, 7 runs (32 to 80 atoms): 69 to 3,325 s each on 16 vCPUs (AMD EPYC, Intel Xeon).", "r²SCAN+rVV10 single point of a slab in our DFT code, 7 runs (32 to 80 atoms): 34 to 689 s each on 16 vCPUs (AMD EPYC, Intel Xeon)."]}